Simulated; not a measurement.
{"subject": "Segregation of S to the Σ3 (110) twist boundary of Mo (bcc)", "series": ["Guests at the Σ3 (110) twist boundary of Mo (bcc), in which the guest changes", "S at the grain boundaries of Mo (bcc), in which the boundary changes", "S at the Σ3 (110) twist boundary of bcc metals, in which the host changes"], "method": "Plane-wave PAW r²SCAN in our DFT code, at a cutoff of 450 eV, with no spin–orbit coupling, zero-point energy or entropy. The periodic cell has 156 sites and one guest for every 0.84 nm² of the boundary, 9.5 Å from its images. Its size is fixed, and its second boundary, whose atoms are held, is 15.6 Å away. The learned potential PET-MAD proposed forms at the boundary from 72 starts. r²SCAN relaxed 11 of those forms, mostly the likeliest to be lowest. The perfect crystal, in a cell of 128 sites, was searched likewise. The starts had the guest both on sites and in holes, and an atom that it replaces goes to the perfect crystal. The boundary has more symmetry than the whole cell, so some of the forms that were relaxed may be near copies. Only the lowest of any that match is listed. A guest beside a vacancy wasn't tried, and a large one may lie lower there. Relaxations ran to 0.015 eV/Å, looser than the program's default, on 4 k-points with a Gaussian smearing of 0.25 eV. Each energy is a single point on 23 k-points, at a smearing of 0.15 eV, with a search for lower electronic states, extrapolated to no smearing. In those the program solves a few k-points and interpolates to the rest, which isn't its default, and the search's trials take a coarser mesh. The other cells' meshes are about as dense. The other methods are such single points on r²SCAN's lowest structures, scaled to their own volume of Mo: PBEsol (300 eV, lengths × 0.9932) and RPBE (300 eV, lengths × 1.008). Neighbours are an element's atoms up to 1.25 times as far as its nearest. A segregation energy is a form's energy less that of the guest's lowest form in the perfect crystal, so a negative one means that the boundary binds it. Whether the guest would dissolve or precipitate isn't tested.", "known_errors": "In our tests on 14 cases in metals, twice the area moved the lowest segregation energy by 0.04 eV on average (6% of the mean size, and at most 0.20 eV), and the change in the work of separation by 0.05 eV on average (5% of the mean size, and at most 0.39 eV). Harder searches on other potentials found a form over 0.05 eV lower, in the bulk or at the boundary, in none of 40 random cases, and on the faces in 1 of 40.", "lab_check": "This sort missed its lab check, of segregation energies in metals. Differences between guests' enthalpies in one metal were off by 0.43 eV, or 139% of their measured size. The median of three of our higher-energy boundaries stood for a polycrystal. Ours is the lowest site's energy at 0 K, while a measurement is made hot, and averages over many sites.", "clean_boundary": {"method": "r²SCAN", "crystal": "bcc", "sigma": 3, "disorientation_deg": 60.0, "energy_J_m2": 0.673, "excess_volume_A": 0.07, "work_of_separation_J_m2": 5.39, "roomiest_hole_radius_A": 1.93, "roomiest_hole_radius_in_the_bulk_A": 1.76, "repeat_in_coincidence_cells": 1, "found_by": "A search of 2,604 trials on interatomic potentials, ranked by the learned PET-MAD, varied the grains' slide, the boundary's number of atoms and its repeat, at the crystal's composition. r²SCAN relaxed the lowest candidates, and this is the lowest of those that ended soundly, or the simplest that ties with it."}, "in_the_perfect_crystal": [{"form": "in place of Mo", "r²SCAN": {"site_without_the_guest": {"neighbours": "14 Mo at a mean 2.91 Å", "Voronoi_volume_A3": 15.6}, "guest_to_neighbours_A": {"Mo": [2.56, 2.56, 2.59, 2.6, 2.84, 2.85, 2.88, 2.89, 2.96, 3.16, 3.19]}, "guest_Voronoi_volume_A3": 15.5, "largest_move_of_the_host_A": 0.04, "guest_Bader_charge_e": -1.05}}], "at_the_boundary": [{"form": "in place of Mo, 1.2 Å from the plane", "r²SCAN": {"site_without_the_guest": {"neighbours": "13 Mo at a mean 2.89 Å", "Voronoi_volume_A3": 15.8}, "guest_to_neighbours_A": {"Mo": [2.52, 2.55, 2.56, 2.58, 2.7, 2.82, 2.84, 2.85, 2.96]}, "guest_Voronoi_volume_A3": 15.1, "largest_move_of_the_host_A": 0.18, "guest_Bader_charge_e": -1.09, "segregation_energy_eV": -0.63}}, {"form": "in place of Mo, 1.2 Å from the plane", "r²SCAN": {"site_without_the_guest": {"neighbours": "13 Mo at a mean 2.89 Å", "Voronoi_volume_A3": 15.8}, "guest_to_neighbours_A": {"Mo": [2.52, 2.53, 2.57, 2.57, 2.71, 2.79, 2.89, 2.89, 2.95, 3.15]}, "guest_Voronoi_volume_A3": 15.1, "largest_move_of_the_host_A": 0.19, "guest_Bader_charge_e": -1.09, "segregation_energy_eV": -0.59}}, {"form": "in place of Mo, 0.8 Å from the plane (the roomiest site)", "r²SCAN": {"site_without_the_guest": {"neighbours": "14 Mo at a mean 2.93 Å", "Voronoi_volume_A3": 16.1}, "guest_off_that_site_A": 0.82, "guest_to_neighbours_A": {"Mo": [2.43, 2.47, 2.51, 2.53, 2.57, 2.61, 2.71]}, "guest_Voronoi_volume_A3": 15.6, "largest_move_of_the_host_A": 0.15, "guest_Bader_charge_e": -1.11, "segregation_energy_eV": -0.22}}, {"form": "in place of Mo, 1.1 Å from the plane", "r²SCAN": {"site_without_the_guest": {"neighbours": "14 Mo at a mean 2.93 Å", "Voronoi_volume_A3": 16.1}, "guest_to_neighbours_A": {"Mo": [2.5, 2.53, 2.62, 2.69, 2.71, 2.78, 2.8, 3.01, 3.08, 3.11, 3.12]}, "guest_Voronoi_volume_A3": 15.5, "largest_move_of_the_host_A": 0.18, "guest_Bader_charge_e": -1.07, "segregation_energy_eV": -0.09}}, {"form": "in place of Mo, 3.4 Å from the plane (the tightest site)", "r²SCAN": {"site_without_the_guest": {"neighbours": "14 Mo at a mean 2.90 Å", "Voronoi_volume_A3": 15.5}, "guest_to_neighbours_A": {"Mo": [2.48, 2.5, 2.62, 2.67, 2.8, 2.8, 2.91, 2.94, 2.96, 3.02]}, "guest_Voronoi_volume_A3": 15.3, "largest_move_of_the_host_A": 0.04, "guest_Bader_charge_e": -1.04, "segregation_energy_eV": 0.0}}], "lowest_form": {"segregation_energy_eV": {"r²SCAN": -0.63, "PBEsol": -0.53, "RPBE": -0.52}, "agreement": "The methods agree on the sign. In r²SCAN, PBEsol and RPBE the boundary binds the guest. They span 0.11 eV, or 17% of the largest.", "second_code": "On the same structures and the relaxations' k-points, VASP's r²SCAN differs from our DFT code's by -0.003 eV, or 0.5% of the value."}, "cohesion": {"method": "The cell is parted at the weakest cut that was found for the clean boundary (others may be as weak) by 13 Å of vacuum, with a dipole correction, and relaxed. The change in the work of separation is the guest's energy on the faces less that in its lowest form at the boundary (Rice and Wang's measure), so a positive one strengthens it and a negative one embrittles it. This is ideal brittle parting, with no plasticity, and it matters only as far as the guest gathers there. r²SCAN relaxed 3 of the potential's forms on the faces.", "lab_check": "This sort passed its lab check, of the sign of a guest's effect on cohesion in metals. Most of those measurements are loose, and the size of the change is unchecked.", "with_the_guest_in_its_lowest_form_on_or_just_under_either_face": {"form": "added, 1.7 Å beyond the outermost plane of a face", "r²SCAN": {"guest_to_neighbours_A": {"Mo": [2.38, 2.38, 2.74, 2.76]}, "largest_move_of_the_host_A": 0.11, "guest_Bader_charge_e": -0.91, "change_in_work_function_eV": 0.1, "segregation_energy_eV": -4.62}, "change_in_work_of_separation_eV_per_guest": {"r²SCAN": -3.99, "PBEsol": -3.51, "RPBE": -3.77}, "at_this_coverage": {"r²SCAN": {"J_m2": -0.76, "percent_of_the_clean_work": -14.1}}, "agreement": "The methods agree on the sign. In r²SCAN, PBEsol and RPBE it lowers the work of separation of the boundary. They span 0.48 eV, or 12% of the largest."}, "with_the_guest_left_where_that_cut_finds_it": {"form": "1.2 Å beyond the outermost plane of a face, with one Mo site left empty 1.6 Å away", "r²SCAN": {"site_without_the_guest": {"neighbours": "10 Mo at a mean 2.86 Å"}, "guest_off_that_site_A": 1.64, "guest_to_neighbours_A": {"Mo": [2.39, 2.5, 2.51]}, "largest_move_of_the_host_A": 0.1, "guest_Bader_charge_e": -0.94, "change_in_work_function_eV": 0.0, "segregation_energy_eV": -3.23}, "change_in_work_of_separation_eV_per_guest": {"r²SCAN": -2.59, "PBEsol": -2.11, "RPBE": -2.51}, "at_this_coverage": {"r²SCAN": {"J_m2": -0.49, "percent_of_the_clean_work": -9.1}}, "agreement": "The methods agree on the sign. In r²SCAN, PBEsol and RPBE it lowers the work of this parting, which isn't the easiest. They span 0.48 eV, or 19% of the largest."}}, "structure": {"about": "The lowest form at the boundary, relaxed in r²SCAN, in Å, from the guest outwards. The boundary is normal to z.", "cell": [[7.718, 5.457, 0.0], [-7.718, 5.457, 0.0], [-1.294, -1.03, 29.101]], "atoms": "S 0.00 0.00 0.00; Mo -2.41 -0.73 0.14; Mo -1.16 1.01 -2.03; Mo 0.11 -2.55 0.16; Mo 1.40 -0.79 -2.02; Mo 1.31 -0.07 2.36; Mo 0.09 2.82 0.13; Mo -1.20 0.90 2.41; Mo 2.68 0.97 0.21; Mo -1.18 -1.74 -2.08; Mo 1.42 1.95 -2.04; Mo -2.48 2.01 0.15; Mo 2.75 -1.78 0.20; Mo -1.24 -1.87 2.51; Mo 1.39 2.69 2.52; Mo 1.38 -2.81 2.49; Mo -2.45 -3.48 0.15; Mo -3.75 0.11 -2.03; Mo 0.12 0.10 -4.27; Mo 1.40 -3.53 -2.03; Mo -1.17 3.75 -2.05; Mo 3.98 0.11 -2.04; Mo -1.19 3.63 2.44; Mo -3.77 -0.94 2.48; Mo 3.93 -0.94 2.50; Mo 0.09 -0.93 4.67; Mo -3.78 1.78 2.51; Mo 3.91 1.76 2.48; Mo -2.46 -0.80 -4.27; Mo -3.74 -2.61 -2.04; Mo 0.08 1.79 4.68; Mo 0.12 -2.63 -4.27; Mo -1.17 -4.44 -2.05; Mo 0.11 2.82 -4.27; Mo 2.69 1.01 -4.26; Mo -5.05 0.97 0.22; Mo 3.97 -2.63 -2.06; Mo -2.47 1.92 -4.27; Mo -2.48 -0.03 4.69; Mo -1.19 -4.56 2.45; Mo 2.69 -1.72 -4.26; Mo 5.27 -0.75 0.15; Mo -5.06 -1.74 0.22; Mo 0.10 -5.36 0.16; Mo 2.64 0.88 4.68; Mo 2.64 -1.83 4.68; Mo -2.48 2.69 4.69; Mo 0.09 -3.67 4.71; Mo -2.49 -2.76 4.69; Mo 2.68 3.73 -4.26; Mo 0.08 4.52 4.71; Mo -5.03 1.01 -4.27; Mo -1.17 1.00 -6.50; Mo -6.32 -0.79 -2.04; Mo 1.40 -0.81 -6.50; Mo -6.33 -0.06 2.52; Mo 5.26 -0.80 -4.26; Mo -1.17 -1.72 -6.50; Mo 1.40 1.91 -6.50; Mo -5.05 0.87 4.71; Mo 5.23 -0.03 4.69; Mo 1.37 -0.02 6.91; Mo 5.27 1.93 -4.26; Mo -1.20 0.89 6.91; Mo -5.05 -1.85 4.71; Mo -1.20 -1.84 6.91; Mo -3.75 0.09 -6.49; Mo 1.40 -3.54 -6.50; Mo 1.37 2.70 6.91; Mo 1.38 -2.75 6.91; Mo -1.17 3.73 -6.50; Mo 3.97 0.09 -6.50; Mo -1.20 3.62 6.91; Mo -3.76 -0.93 6.92; Mo 3.95 -0.93 6.91; Mo -3.75 2.82 -6.50; Mo -3.77 1.81 6.92; Mo 1.40 4.64 -6.50; Mo 3.97 2.82 -6.50; Mo 3.95 1.80 6.92; Mo -1.20 -4.56 6.92; Mo 0.11 0.08 -8.73; Mo 7.83 0.10 -4.27; Mo -2.46 -0.82 -8.73; Mo 0.11 -2.65 -8.73; Mo 0.11 2.81 -8.73; Mo 2.68 1.00 -8.74; Mo 0.09 -0.92 9.15; Mo -2.46 1.91 -8.73; Mo 6.54 1.00 -6.50; Mo 2.68 -1.73 -8.74; Mo 0.09 1.80 9.15; Mo -6.34 -0.03 6.92; Mo -2.48 -0.01 9.15; Mo 2.67 0.90 9.14; Mo 2.67 -1.82 9.15; Mo 0.09 -3.65 9.15; Mo -2.48 2.72 9.15; Mo 2.69 3.72 -8.74; Mo -2.48 -2.74 9.16; Mo -5.03 0.99 -8.74; Mo 0.09 4.53 9.15; Mo 5.26 -0.82 -8.73; Mo 0.11 5.54 -8.73; Mo 5.26 1.91 -8.73; Mo -5.05 0.90 9.15; Mo 5.24 -0.01 9.15; Mo -5.05 -1.83 9.15; Mo -1.18 0.99 -10.95; Mo 1.40 -0.83 -10.96; Mo -1.18 -1.74 -10.95; Mo 1.40 1.90 -10.96; Mo 1.38 0.00 11.36; Mo -1.19 0.91 11.38; Mo -1.19 -1.82 11.38; Mo -3.75 0.08 -10.96; Mo 1.40 -3.56 -10.96; Mo -1.18 3.71 -10.95; Mo 3.97 0.08 -10.96; Mo 1.38 2.73 11.36; Mo 1.38 -2.73 11.36; Mo -3.75 2.80 -10.96; Mo 1.40 4.63 -10.96; Mo 3.97 2.81 -10.96; Mo -1.19 3.64 11.38; Mo -3.76 -0.91 11.38; Mo 3.96 -0.91 11.37; Mo -3.76 1.81 11.37; Mo 3.96 1.81 11.37; Mo -1.19 -4.55 11.38; Mo 6.54 0.99 -10.95; Mo -6.34 0.00 11.36; Mo 0.10 0.05 -13.16; Mo -2.46 -0.83 -13.16; Mo 0.10 -2.68 -13.16; Mo 0.10 2.78 -13.16; Mo -2.46 1.90 -13.16; Mo 2.68 0.99 -13.23; Mo 0.11 -0.91 13.58; Mo 2.68 -1.74 -13.23; Mo 0.11 1.82 13.58; Mo 2.67 0.93 13.57; Mo -2.47 -0.01 13.64; Mo 2.67 -1.80 13.57; Mo 2.68 3.72 -13.23; Mo 0.11 -3.64 13.58; Mo -2.47 2.72 13.64; Mo -2.47 -2.73 13.64; Mo -5.04 0.99 -13.23; Mo 5.26 -0.83 -13.16; Mo 0.10 5.51 -13.16; Mo 5.26 1.90 -13.16; Mo -5.05 0.93 13.57; Mo -5.05 -1.80 13.57; Mo 5.25 0.00 13.64; Mo -7.61 -0.91 13.58"}, "run_times": ["relaxations with the learned potential PET-MAD, which propose the guest's sites, 3 runs (128 to 156 atoms): 98 to 371 s each on 16 vCPUs (AMD EPYC, Intel Xeon).", "r²SCAN relaxation in our DFT code, 19 runs (128 to 157 atoms): 177 to 3,081 s each on 8 vCPUs (AMD EPYC, AMD EPYC 9755, Intel Xeon).", "r²SCAN single point, with a search for lower electronic states, in our DFT code, 9 runs (128 to 156 atoms): 340 to 4,091 s each on 16 vCPUs (AMD EPYC, Intel Xeon).", "r²SCAN single point, with a search for lower electronic states, in our DFT code, 2 runs (128 to 156 atoms): 34 to 82 s each on one H200.", "PBEsol stresses of the perfect crystal, for its lattice, in our DFT code (1 atoms): 5 s on 16 vCPUs (AMD EPYC).", "PBEsol single point, with a search for lower electronic states, in our DFT code, 3 runs (128 to 156 atoms): 23 to 29 s each on one H200.", "PBEsol single point, with a search for lower electronic states, in our DFT code, 2 runs (128 to 156 atoms): 144 to 469 s each on 16 vCPUs (AMD EPYC, Intel Xeon).", "RPBE stresses of the perfect crystal, for its lattice, in our DFT code (1 atoms): 4 s on 16 vCPUs (AMD EPYC).", "RPBE single point, with a search for lower electronic states, in our DFT code, 3 runs (128 to 156 atoms): 16 to 30 s each on one H200.", "RPBE single point, with a search for lower electronic states, in our DFT code, 2 runs (128 to 156 atoms): 100 to 497 s each on 16 vCPUs (AMD EPYC).", "r²SCAN relaxation in our DFT code (156 atoms): 14 s on one H200.", "r²SCAN relaxation in our DFT code, 4 runs (156 to 157 atoms): 351 to 937 s each on 16 vCPUs (AMD EPYC, Intel Xeon).", "r²SCAN single point, with a search for lower electronic states, in our DFT code, in which at least one calculation stopped for want of memory, 2 runs: 140 to 295 s each on 16 vCPUs (AMD EPYC, Intel Xeon).", "r²SCAN single point, with a search for lower electronic states, in our DFT code, 2 runs (156 to 157 atoms): 1,105 to 1,574 s each on 32 vCPUs (AMD EPYC, Intel Xeon).", "PBEsol single point, with a search for lower electronic states, in our DFT code, 2 runs (156 to 157 atoms): 31 to 33 s each on one H100.", "RPBE single point, with a search for lower electronic states, in our DFT code, 2 runs (156 to 157 atoms): 42 to 52 s each on one H100."]}